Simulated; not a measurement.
{"formula": "Mn6NiRh", "space_group": "P4/mmm", "property": "plasma frequency and Fermi velocity", "method": {"name": "r²SCAN", "program": "The DFT code and BoltzTraP2 26.3.1", "known_error": "In our tests on 28 metals, its plasma frequencies missed the measured ones by 13% in the median and were mostly too high, most of all in the magnets Fe and FeSn, at 1.7 and 2.6 times the measured."}, "notes": ["BoltzTraP2 interpolated the bands from 450 irreducible k-points. The sums over the Fermi surface are at 300 K, without spin–orbit coupling. The plasma frequency is Drude's, unscreened. All electrons are taken to have one mean free path λ, which isn't calculated. Correlations that make electrons heavier are left out.", "These are the figures of the magnetic order that is given, and can change much with that order.", "The remaining notes are on the crystal's structure and ground state.", "A non-collinear magnetic order, of which none was calculated, may be lower.", "r²SCAN can give a metal moments that are too large, or that the real one lacks, and can choose the wrong order.", "r²SCAN's large moments on Mn made several metals' volumes over 5% too large in our tests."], "values": {"plasma_frequency_eV": 3.41, "rms_fermi_velocity_1e5_m_per_s": 3.48, "resistivity_times_mean_free_path_1e-16_ohm_m2": 16.4, "lowest_plasma_frequency_eV": 3.18, "highest_plasma_frequency_eV": 3.84, "resistivity_times_mean_free_path_along_best_axis_1e-16_ohm_m2": 14.0, "resistivity_times_mean_free_path_along_worst_axis_1e-16_ohm_m2": 18.0, "spin_polarisation_of_current_percent": -42}, "structure": {"cell": {"a": 3.813, "c": 7.385}, "sites": [["Mn", "1a", 0, 0, 0], ["Mn", "1b", 0, 0, 0.5], ["Mn", "4i", 0, 0.5, 0.2429], ["Ni", "1c", 0.5, 0.5, 0], ["Rh", "1d", 0.5, 0.5, 0.5]], "relaxed_in": "r²SCAN", "starting_structure": "a guess, made by putting other elements into another crystal's structure, and relaxing or resizing it with learned potentials"}, "ground_state": {"method": "r²SCAN", "program": "dft", "energy_above_hull_meV_per_atom": 18, "magnetic_order": "ferrimagnetic"}, "notes_on_the_results": {"notes": ["The plasma frequency is 3.18 eV in the ab plane and 3.84 along c, with a root mean square of 3.41.", "The resistivity times λ is 18.0 × 10⁻¹⁶ Ω m² in the ab plane and 14.0 along c, with a harmonic mean of 16.4.", "The mean plasma frequency is 1.84 eV for the majority spin and 2.87 eV for the minority spin, which add in squares. In these sums the two spins have 0.08 and 0.41 states per eV and atom, with root-mean-square velocities of 4.65 and 3.20 × 10⁵ m/s. With one relaxation time, the current's spin polarisation is 42%, in favour of the minority spin."]}, "run_times": {"this_property": ["r²SCAN single point with band energies, 5 runs (8 atoms, 810 k-points, spin-polarised): from 7 s (bands at 75 k-points) to 24 s (bands at 320 k-points) on 16 vCPUs, summing to 82 s.", "BoltzTraP2, band interpolation and Boltzmann transport, 3 runs (8 atoms): from 6 s (14 bands, 75 irreducible k-points) to 9 s (14 bands, 450 irreducible k-points) on 4 vCPUs (AMD EPYC), summing to 21 s.", "Together these used 23 vCPU-minutes."]}}